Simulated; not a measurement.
{"series": "Paramagnetic pairs with Ga on a site of Si in 4H-SiC, at the charge +1", "what_changes": "its partner (a small v is a vacancy)", "about": "These values are gathered from the members' own records, and the series may have further members that aren't given here. A pair of members is compared in the methods that have both. The methods disagree on it if two put it in opposite orders, each by more than any stated margin, and it's otherwise too close to tell if one is within that margin. Signs are counted likewise. A percentage is null where the mean size is within the margin. Agreement between methods doesn't show that they're right.", "quantities": [{"quantity": "the principal hyperfine coupling of ¹³C, for the shell and along the axis where it's largest in HSE06, in MHz", "methods_and_checks": ["These are calculated by DFT in VASP, in HSE06, a dielectric-dependent PBE0, r²SCAN and PBEsol, all at HSE06's static structure, with no spin–orbit coupling. Even in the hybrids, a small isotropic part can be off by tens of per cent or more for that reason, as each record's tests on radicals show. Each cell has one k-point. For the same spin density a coupling goes as 1/S. Against measured couplings, HSE06's median error in size was 7% for nuclei other than transition-metal guests' own, which passed our check, and 39% for those, which missed it: d³ and d⁵ ions were too small, and the d⁷ and d⁸ ions of Co, Ni and Cu too large."], "members": [{"member": "Cl_C, S = 1/2", "note": "on the hexagonal site of C and the hexagonal site of Si", "HSE06": 30.7, "DD-PBE0": 29.8, "r²SCAN": 33.9, "PBEsol": 26.5}, {"member": "F_C, S = 1/2", "note": "on the hexagonal site of Si and the quasi-cubic site of C; never the lowest charge", "HSE06": 18.5, "DD-PBE0": 18.5, "r²SCAN": 19.8, "PBEsol": 18.5}], "agreement": {"margin": 1.0, "all methods": {"on_each_member's_sign": {"agree": 2, "disagree": 0}, "on_each_pair's_order": {"agree": 1, "disagree": 0}}, "DD-PBE0 against HSE06": {"on_each_member's_sign": {"agree": 2, "disagree": 0}, "on_each_pair's_order": {"agree": 1, "disagree": 0}, "mean_difference": -0.45, "mean_absolute_difference_as_percent_of_the_mean_size": 1.8, "mean_absolute_difference_in_changes_between_members_as_percent_of_their_mean_size": 7.4}, "r²SCAN against HSE06": {"on_each_member's_sign": {"agree": 2, "disagree": 0}, "on_each_pair's_order": {"agree": 1, "disagree": 0}, "mean_difference": 2.25, "mean_absolute_difference_as_percent_of_the_mean_size": 9.1, "mean_absolute_difference_in_changes_between_members_as_percent_of_their_mean_size": 15.6}, "PBEsol against HSE06": {"on_each_member's_sign": {"agree": 2, "disagree": 0}, "on_each_pair's_order": {"agree": 1, "disagree": 0}, "mean_difference": -2.1, "mean_absolute_difference_as_percent_of_the_mean_size": 8.5, "mean_absolute_difference_in_changes_between_members_as_percent_of_their_mean_size": 34.4}}}, {"quantity": "the principal hyperfine coupling of ²⁹Si, for the shell and along the axis where it's largest in HSE06, in MHz", "methods_and_checks": ["These are calculated by DFT in VASP, in HSE06, a dielectric-dependent PBE0, r²SCAN and PBEsol, all at HSE06's static structure, with no spin–orbit coupling. Even in the hybrids, a small isotropic part can be off by tens of per cent or more for that reason, as each record's tests on radicals show. Each cell has one k-point. For the same spin density a coupling goes as 1/S. Against measured couplings, HSE06's median error in size was 7% for nuclei other than transition-metal guests' own, which passed our check, and 39% for those, which missed it: d³ and d⁵ ions were too small, and the d⁷ and d⁸ ions of Co, Ni and Cu too large."], "members": [{"member": "Cl_C, S = 1/2", "note": "on the hexagonal site of C and the hexagonal site of Si", "HSE06": -206.0, "DD-PBE0": -190.0, "r²SCAN": -221.0, "PBEsol": -158.0}, {"member": "F_C, S = 1/2", "note": "on the hexagonal site of Si and the quasi-cubic site of C; never the lowest charge", "HSE06": -364.0, "DD-PBE0": -338.0, "r²SCAN": -421.0, "PBEsol": -280.0}], "agreement": {"margin": 1.0, "all methods": {"on_each_member's_sign": {"agree": 2, "disagree": 0}, "on_each_pair's_order": {"agree": 1, "disagree": 0}}, "DD-PBE0 against HSE06": {"on_each_member's_sign": {"agree": 2, "disagree": 0}, "on_each_pair's_order": {"agree": 1, "disagree": 0}, "mean_difference": 21.0, "mean_absolute_difference_as_percent_of_the_mean_size": 7.4, "mean_absolute_difference_in_changes_between_members_as_percent_of_their_mean_size": 6.3}, "r²SCAN against HSE06": {"on_each_member's_sign": {"agree": 2, "disagree": 0}, "on_each_pair's_order": {"agree": 1, "disagree": 0}, "mean_difference": -36.0, "mean_absolute_difference_as_percent_of_the_mean_size": 12.6, "mean_absolute_difference_in_changes_between_members_as_percent_of_their_mean_size": 26.6}, "PBEsol against HSE06": {"on_each_member's_sign": {"agree": 2, "disagree": 0}, "on_each_pair's_order": {"agree": 1, "disagree": 0}, "mean_difference": 66.0, "mean_absolute_difference_as_percent_of_the_mean_size": 23.2, "mean_absolute_difference_in_changes_between_members_as_percent_of_their_mean_size": 22.8}}}]}